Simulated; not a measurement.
{"material": "P2₁/c Ag₂SiS₃(10-1) on P6₃/mmc MoS₂(0001)", "family": "junctions of semiconductors and insulators", "design": {"substrate": "MoS2", "film": "Ag2SiS3", "fit": 1}, "method": "One abrupt interface between two stoichiometric slabs in vacuum, at 0 K, with the film strained to the substrate. Indices are on the axes of each space group's standard setting. Each crystal was relaxed beforehand in r²SCAN+rVV10 in VASP. The learned potential PET-MAD ranked its faces and endings, and with D3 chose the arrangement, and but for magnetic metals and some other magnets set the film's thinning and inner displacements and each slab's far face, which DFT holds as they are. r²SCAN+rVV10 in our DFT code (PAW, 480 eV, dipole correction) relaxed up to 6 Å on each side of the interface, and the same atoms of each slab alone, for up to three pairs of endings. The values are those of the pair with the highest work of separation less the cost of its two cuts, which is the potential's less what the bare slabs gain in DFT. Band edges are those of the unstrained bulk crystals in HSE06, plus any spin–orbit shift from r²SCAN in VASP, lined up by the atoms' potentials in each slab's middle, and followed to the interface along any field there.", "check_against_measurements": {"summary": "The valence offsets were compared with published measurements on 103 pairs, whatever face was measured, and the conduction offsets on 40, many of them derived from measured gaps. They were 0.91 and 0.93 eV off (root mean square). Half of the valence offsets were within 0.38 eV, but 19 missed by over 1 eV, and the worst by 3.9 eV. Sorted afterwards, those with a face that is said to be made neutral by a partly filled plane, or with a warning of a field, did no better than predicting no change, and those with a gap of over 6 eV were about 1.2 eV off. The work and the dipole are unchecked. About a fifth of the library was added after this comparison: most of its magnets, ordered alloys and semimetals, every crystal of over 24 atoms, and those with Pr, Nd or a noble gas.", "properties": {"valence offset": {"bar": "missed, with a mean error in a change of 0.92 eV, against a bar of 0.35 and 1.76 for predicting no change", "least_change_taken_as_resolved": "0.95 eV"}, "conduction offset": {"bar": "missed, with a mean error in a change of 0.70 eV, against a bar of 0.35 and 1.42 for predicting no change", "least_change_taken_as_resolved": "0.95 eV"}}}, "warnings": ["Nothing tests how far the two crystals would react in time, or whether this interface could be grown. Other faces, endings or oxygen contents can give very different values."], "caution": "Some of these results are doubtful; see the notes after them.", "substrate": {"formula": "MoS2", "space_group": "P6_3/mmc", "lattice_lengths_A": [3.175, 3.175, 12.402], "face": "(0001)", "cells_in_the_ending": 1, "outer_planes_before_relaxing": "S, Mo at 1.6 Å", "on_the_relaxed_bare_face": "each element's outermost atom lies at a depth of 0.0 Å for S and 1.6 Å for Mo", "hse06_gap_eV": 1.45, "r2scan_rvv10_gap_without_spin_orbit_coupling_eV": 1.01, "spin_orbit_coupling_included": true, "bare_ionisation_energy_eV": 5.73, "bare_electron_affinity_eV": 4.29}, "film": {"formula": "Ag2SiS3", "space_group": "P2_1/c", "lattice_lengths_A": [6.587, 6.612, 13.043], "face": "(10-1)", "cells_in_the_ending": 1, "outer_planes_before_relaxing": "Ag, S₂ at 0.7 Å, SiS at 1.4 Å, Ag₂ at 2.5 Å (the cut goes through a plane of S₃, and leaves it partly filled, with S₂)", "on_the_relaxed_bare_face": "each element's outermost atom lies at a depth of 0.0 Å for S, 0.1 Å for Ag and 0.9 Å for Si", "note": "The lattice lengths are the unstrained crystal's, and the bare levels the strained film's.", "hse06_gap_eV": 2.51, "r2scan_rvv10_gap_without_spin_orbit_coupling_eV": 1.82, "spin_orbit_coupling_included": true, "bare_ionisation_energy_eV": 6.36, "bare_electron_affinity_eV": 3.85}, "fit": "1 cell of Ag₂SiS₃(10-1) on 8 of MoS₂(0001), with [010] along [11-20], in 69.8 Å² and 168 atoms; the film is strained by −4.0% and −4.7% in the plane and +5.6% along its normal", "values": {"valence_offset_eV": -0.37, "conduction_offset_eV": 0.69, "work_of_separation_J_per_m2": 0.24, "shortest_distance_across_A": 2.83, "interface_dipole_eV": 0.25, "alignment": "straddling (type I), with the lower conduction edge in MoS₂ and the higher valence edge in MoS₂"}, "standard_errors": {}, "definitions": {"valence_offset_eV": "The film's valence edge less the substrate's.", "conduction_offset_eV": "The film's conduction edge less the substrate's.", "work_of_separation_J_per_m2": "The energy to part the interface into two relaxed slabs, with the film still strained.", "shortest_distance_across_A": "The shortest distance between an atom of the substrate and one of the film.", "interface_dipole_eV": "How far joining raises the film's levels against the substrate's, from where a common vacuum level puts them."}, "search": ["the learned potential PET-MAD, with D3's dispersion, relaxed 32 placings, and has a work of separation of 0.25 J/m² for this one", "MoS₂ ends, before relaxing and in one cell of its face, in S, Mo at 1.6 Å", "Ag₂SiS₃ ends, before relaxing and in one cell of its face, in Ag, S₂ at 0.7 Å, SiS at 1.4 Å, Ag₂ at 2.5 Å (the cut goes through a plane of S₃, and leaves it partly filled, with S₂)"], "other_endings": [], "bonding": "shortest distance across 2.83 Å (Ag–S, the film's atom first); contacts within 1.17 times their covalent radii and 0.7 Å of both atoms' shortest: Ag–S 1.4 per nm² at 2.83 Å", "structure": {"cell_A": [[6.35, 0.0, 0.0], [0.0, 10.998, 0.0], [0.0, 0.0, 60.48]], "symbols": "S Mo S S Mo S S Mo S S Mo S S Mo S S Mo S S Mo S S Mo S S Mo S S Mo S S Mo S S Mo S S Mo S S Mo S S Mo S S Mo S S Mo S S Mo S S Mo S S Mo S S Mo S S Mo S S Mo S S Mo S S Mo S S Mo S S Mo S S Mo S S Mo S S Mo S S Mo S S Mo S Ag S S S Si Ag Ag Ag Si S S S S S S Si Ag Ag Ag Ag Si S S S S S S Si Ag Ag Ag Ag Si S S S S S S Si Ag Ag Ag Ag Si S S S S S S Si Ag Ag Ag Ag Si S S S S S S Si Ag Ag Ag Si S S S Ag", "substrate_atoms": 96, "positions_from_the_learned_potential_A": [[1.59, 0.92, 7.3], [6.35, 1.83, 8.85], [1.59, 0.92, 10.41], [-0.0, 1.83, 13.46], [1.59, 0.92, 15.01], [-0.0, 1.83, 16.57], [1.59, 0.92, 19.66], [-0.0, 1.83, 21.22], [1.59, 0.92, 22.77], [0.01, 1.83, 25.8], [1.59, 0.91, 27.37], [6.35, 1.83, 28.92], [4.76, 0.92, 7.3], [3.17, 1.83, 8.85], [4.76, 0.92, 10.41], [3.17, 1.83, 13.46], [4.76, 0.92, 15.01], [3.17, 1.83, 16.57], [4.76, 0.92, 19.66], [3.17, 1.83, 21.22], [4.76, 0.92, 22.77], [3.18, 1.83, 25.8], [4.76, 0.91, 27.36], [3.18, 1.83, 28.92], [3.17, 3.67, 7.3], [1.59, 4.58, 8.85], [3.17, 3.67, 10.41], [1.59, 4.58, 13.46], [3.17, 3.67, 15.01], [1.59, 4.58, 16.57], [3.17, 3.67, 19.66], [1.59, 4.58, 21.22], [3.17, 3.67, 22.77], [1.6, 4.58, 25.8], [3.18, 3.66, 27.36], [1.6, 4.59, 28.91], [1.59, 6.42, 7.3], [6.35, 7.33, 8.85], [1.59, 6.42, 10.41], [-0.0, 7.33, 13.46], [1.59, 6.42, 15.01], [-0.0, 7.33, 16.57], [1.59, 6.42, 19.66], [-0.0, 7.33, 21.22], [1.59, 6.42, 22.77], [0.0, 7.33, 25.8], [1.59, 6.42, 27.36], [0.0, 7.35, 28.91], [6.35, 3.67, 7.3], [4.76, 4.58, 8.85], [6.35, 3.67, 10.41], [4.76, 4.58, 13.46], [6.35, 3.67, 15.01], [4.76, 4.58, 16.57], [6.35, 3.67, 19.66], [4.76, 4.58, 21.22], [6.35, 3.67, 22.77], [4.77, 4.58, 25.82], [0.01, 3.66, 27.36], [4.78, 4.58, 28.92], [4.76, 6.42, 7.3], [3.17, 7.33, 8.85], [4.76, 6.42, 10.41], [3.17, 7.33, 13.46], [4.76, 6.42, 15.01], [3.17, 7.33, 16.57], [4.76, 6.42, 19.66], [3.17, 7.33, 21.22], [4.76, 6.42, 22.77], [3.18, 7.33, 25.81], [4.77, 6.42, 27.36], [3.18, 7.33, 28.92], [3.17, 9.17, 7.3], [1.59, 10.08, 8.85], [3.17, 9.17, 10.41], [1.59, 10.08, 13.46], [3.17, 9.16, 15.01], [1.59, 10.08, 16.57], [3.17, 9.16, 19.66], [1.59, 10.08, 21.22], [3.17, 9.16, 22.77], [1.59, 10.08, 25.81], [3.18, 9.16, 27.37], [1.59, 10.08, 28.92], [6.35, 9.17, 7.3], [4.76, 10.08, 8.85], [6.35, 9.17, 10.41], [4.76, 10.08, 13.46], [-0.0, 9.16, 15.01], [4.76, 10.08, 16.57], [-0.0, 9.16, 19.66], [4.76, 10.08, 21.22], [-0.0, 9.16, 22.77], [4.76, 10.08, 25.81], [0.0, 9.17, 27.36], [4.77, 10.08, 28.92], [2.54, 1.06, 53.05], [4.77, 1.95, 53.08], [4.07, 9.46, 53.18], [0.87, 10.52, 52.34], [5.1, 0.01, 52.31], [3.15, 8.54, 51.11], [3.67, 2.49, 50.81], [0.82, 6.75, 49.89], [0.84, 10.85, 50.2], [5.07, 0.08, 50.07], [4.73, 7.17, 49.68], [5.38, 3.85, 49.59], [1.86, 1.5, 49.41], [1.54, 9.13, 49.19], [2.13, 4.99, 48.8], [4.26, 5.35, 48.75], [3.83, 9.74, 48.34], [0.16, 2.53, 47.77], [6.12, 8.11, 47.56], [2.48, 0.92, 46.95], [2.21, 5.28, 46.63], [4.35, 5.56, 46.57], [4.8, 1.54, 46.21], [4.4, 9.11, 46.03], [1.22, 6.94, 45.86], [1.63, 3.51, 45.69], [1.18, 10.49, 45.32], [5.39, 10.77, 45.26], [5.66, 4.13, 44.95], [3.0, 7.91, 44.27], [3.4, 2.52, 44.14], [0.75, 6.3, 43.46], [1.02, 10.66, 43.16], [5.23, 10.92, 43.1], [4.77, 6.91, 42.73], [5.19, 3.48, 42.55], [2.01, 1.32, 42.39], [1.6, 8.89, 42.21], [2.06, 4.86, 41.85], [4.2, 5.14, 41.79], [3.92, 9.49, 41.47], [0.22, 2.27, 40.8], [6.19, 7.88, 40.67], [2.48, 0.66, 40.0], [2.21, 5.02, 39.68], [4.35, 5.29, 39.62], [4.8, 1.27, 39.26], [4.4, 8.84, 39.08], [1.22, 6.67, 38.91], [1.63, 3.25, 38.74], [1.18, 10.23, 38.37], [5.39, 10.5, 38.31], [5.66, 3.86, 38.0], [2.93, 7.7, 37.37], [3.33, 2.23, 37.17], [0.67, 6.03, 36.59], [1.08, 10.45, 36.18], [5.28, 10.78, 36.15], [4.71, 6.64, 35.79], [5.06, 3.27, 35.56], [2.15, 0.97, 35.34], [1.55, 8.63, 35.24], [1.92, 4.66, 34.92], [4.04, 4.91, 34.77], [4.0, 9.0, 35.03], [0.4, 2.31, 34.05], [6.27, 7.25, 33.86], [1.95, 4.76, 32.69], [4.09, 5.21, 32.63], [0.94, 6.34, 31.85], [1.6, 2.84, 31.92], [5.69, 3.72, 31.53]], "relaxed_positions_A": [[1.59, 0.92, 7.3], [6.35, 1.83, 8.85], [1.59, 0.92, 10.41], [0.0, 1.83, 13.46], [1.59, 0.92, 15.01], [0.0, 1.83, 16.57], [1.59, 0.92, 19.66], [0.0, 1.83, 21.22], [1.59, 0.92, 22.77], [0.01, 1.83, 25.83], [1.6, 0.91, 27.39], [6.35, 1.83, 28.93], [4.76, 0.92, 7.3], [3.17, 1.83, 8.85], [4.76, 0.92, 10.41], [3.17, 1.83, 13.46], [4.76, 0.92, 15.01], [3.17, 1.83, 16.57], [4.76, 0.92, 19.66], [3.17, 1.83, 21.22], [4.76, 0.92, 22.77], [3.18, 1.83, 25.82], [4.77, 0.91, 27.37], [3.19, 1.83, 28.94], [3.17, 3.67, 7.3], [1.59, 4.58, 8.85], [3.17, 3.67, 10.41], [1.59, 4.58, 13.46], [3.17, 3.67, 15.01], [1.59, 4.58, 16.57], [3.17, 3.67, 19.66], [1.59, 4.58, 21.22], [3.17, 3.67, 22.77], [1.6, 4.58, 25.82], [3.19, 3.66, 27.38], [1.6, 4.59, 28.93], [1.59, 6.42, 7.3], [6.35, 7.33, 8.85], [1.59, 6.42, 10.41], [0.0, 7.33, 13.46], [1.59, 6.42, 15.01], [0.0, 7.33, 16.57], [1.59, 6.42, 19.66], [0.0, 7.33, 21.22], [1.59, 6.42, 22.77], [0.0, 7.33, 25.82], [1.59, 6.42, 27.38], [0.0, 7.35, 28.92], [6.35, 3.67, 7.3], [4.76, 4.58, 8.85], [6.35, 3.67, 10.41], [4.76, 4.58, 13.46], [6.35, 3.67, 15.01], [4.76, 4.58, 16.57], [6.35, 3.67, 19.66], [4.76, 4.58, 21.22], [6.35, 3.67, 22.77], [4.78, 4.58, 25.84], [0.02, 3.66, 27.38], [4.78, 4.57, 28.95], [4.76, 6.42, 7.3], [3.17, 7.33, 8.85], [4.76, 6.42, 10.41], [3.17, 7.33, 13.46], [4.76, 6.42, 15.01], [3.17, 7.33, 16.57], [4.76, 6.42, 19.66], [3.17, 7.33, 21.22], [4.76, 6.42, 22.77], [3.19, 7.33, 25.83], [4.77, 6.42, 27.39], [3.18, 7.33, 28.94], [3.17, 9.17, 7.3], [1.59, 10.08, 8.85], [3.17, 9.17, 10.41], [1.59, 10.08, 13.46], [3.17, 9.16, 15.01], [1.59, 10.08, 16.57], [3.17, 9.16, 19.66], [1.59, 10.08, 21.22], [3.17, 9.16, 22.77], [1.6, 10.08, 25.83], [3.18, 9.16, 27.38], [1.59, 10.08, 28.94], [6.35, 9.17, 7.3], [4.76, 10.08, 8.85], [6.35, 9.17, 10.41], [4.76, 10.08, 13.46], [0.0, 9.16, 15.01], [4.76, 10.08, 16.57], [0.0, 9.16, 19.66], [4.76, 10.08, 21.22], [0.0, 9.16, 22.77], [4.77, 10.08, 25.82], [0.01, 9.17, 27.37], [4.77, 10.08, 28.94], [2.52, 1.08, 53.06], [4.75, 1.96, 53.09], [4.05, 9.47, 53.19], [0.86, 10.53, 52.35], [5.08, 0.02, 52.32], [3.13, 8.55, 51.13], [3.65, 2.5, 50.82], [0.8, 6.76, 49.91], [0.82, 10.86, 50.21], [5.05, 0.09, 50.08], [4.71, 7.18, 49.7], [5.36, 3.86, 49.6], [1.84, 1.52, 49.43], [1.52, 9.14, 49.2], [2.11, 5.01, 48.81], [4.25, 5.36, 48.76], [3.81, 9.75, 48.35], [0.14, 2.54, 47.78], [6.1, 8.13, 47.58], [2.47, 0.93, 46.96], [2.19, 5.3, 46.64], [4.33, 5.57, 46.58], [4.79, 1.55, 46.22], [4.38, 9.12, 46.04], [1.2, 6.95, 45.87], [1.61, 3.52, 45.7], [1.16, 10.5, 45.33], [5.37, 10.78, 45.28], [5.64, 4.14, 44.96], [2.98, 7.92, 44.29], [3.38, 2.54, 44.16], [0.73, 6.31, 43.48], [1.0, 10.67, 43.17], [5.21, 10.94, 43.11], [4.75, 6.92, 42.75], [5.17, 3.49, 42.56], [1.99, 1.33, 42.4], [1.58, 8.9, 42.22], [2.04, 4.87, 41.86], [4.18, 5.15, 41.8], [3.9, 9.5, 41.48], [0.2, 2.28, 40.81], [6.17, 7.89, 40.68], [2.47, 0.67, 40.01], [2.19, 5.03, 39.69], [4.33, 5.3, 39.63], [4.79, 1.28, 39.27], [4.38, 8.85, 39.09], [1.2, 6.69, 38.92], [1.61, 3.26, 38.75], [1.16, 10.24, 38.38], [5.37, 10.51, 38.32], [5.64, 3.88, 38.01], [2.95, 7.66, 37.4], [3.3, 2.26, 37.18], [0.68, 6.09, 36.57], [1.08, 10.45, 36.2], [5.28, 10.79, 36.15], [4.71, 6.64, 35.79], [5.07, 3.26, 35.57], [2.16, 0.97, 35.35], [1.57, 8.62, 35.27], [1.92, 4.65, 34.94], [4.04, 4.9, 34.78], [4.02, 9.0, 35.05], [0.39, 2.27, 34.06], [6.26, 7.28, 33.87], [1.94, 4.77, 32.72], [4.08, 5.21, 32.65], [0.91, 6.34, 31.87], [1.58, 2.84, 31.93], [5.66, 3.72, 31.49]], "largest_force_eV_per_A": 0.043}, "notes_on_the_results": {"warnings": ["Ag₂SiS₃'s bare levels, and so the dipole, are those of its partly filled plane, and may be far from a real surface's. So may the line-up, where the crystals hardly bond."]}, "run_times": ["structure search with the learned potential PET-MAD and D3 (168 atoms): 395 s on 16 vCPUs (AMD EPYC).", "r²SCAN+rVV10 potentials and edges of a bulk crystal in our DFT code, 2 runs (6 to 24 atoms): 5 to 13 s each on 16 vCPUs (AMD EPYC, Intel Xeon).", "HSE06 band edges of a bulk crystal in our DFT code (6 atoms): 6 s on 16 vCPUs (AMD EPYC).", "HSE06 band edges of a bulk crystal in our DFT code (24 atoms): 30 s on 60 vCPUs (AMD EPYC).", "r²SCAN+rVV10 relaxation of a slab in our DFT code, 3 runs (72 to 168 atoms): 58 to 421 s each on 16 vCPUs (AMD EPYC).", "r²SCAN+rVV10 single point of a slab in our DFT code, 3 runs (72 to 168 atoms): 33 to 205 s each on 16 vCPUs (AMD EPYC)."]}